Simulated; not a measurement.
{"material": "amorphous Sb₁₆S₆₆.₄Se₁₇.₆", "family": "chalcogenide glasses", "design": {"Ge": 0, "As": 0, "Sb": 16, "Si": 0, "Ga": 0, "chalcogens": {"S": 79, "Se": 21}}, "nominal_atomic_percent": {"Sb": 16, "S": 66.36, "Se": 17.64}, "method": "One small cell of this glass. Two learned potentials were used, both NEPs fitted to r²SCAN-D3. The second is the first, fitted further with 1,739 structures of Sb with S, Se or Te. The second quenched this cell from the melt, at the density of its own larger glasses. The first's quench, which is also among the runs, only gave the glass's own record its density. r²SCAN-D3 in the DFT code relaxed the atoms without spin, with the volume held, and HSE06 was run on the result. A gap lies between a cell's highest filled and lowest empty levels at Γ. The gap without tail states leaves about four orbitals per hundred atoms out of each band. The formation energy is from the elements' crystals, with no correction. The quench is many orders of magnitude faster than any real melt's, and the glass has no hydrogen or pores, so a deposited film may be denser or lighter. This composition may crystallise or unmix when it is really melted. The potentials' structures are approximate, which can leave the gaps a little too narrow, and the second's haven't been compared with measurements. No glass with Sb and without Ge was compared with measurements.", "check_against_measurements": "None of these values has been checked against measurements.", "atoms_in_the_cell": {"S": 54, "Sb": 14, "Se": 14}, "shows_crystalline_order": false, "formation_energy_ev_per_atom": -0.016, "r2scan_gap_ev": null, "r2scan_gap_without_tail_states_ev": 1.981, "hse06_gap_ev": null, "hse06_gap_without_tail_states_ev": 2.59, "relaxation": {"converged": true, "largest_force_left_ev_per_angstrom": 0.046}, "structure_from_the_learned_potential": {"cubic_cell_side_angstrom": 13.345, "positions_angstrom": {"S": [[8.773, 6.558, 5.4], [11.223, 2.987, 1.081], [6.103, 2.534, 10.044], [3.423, 0.607, 2.808], [3.914, 5.614, 11.125], [5.369, 2.11, 11.883], [12.333, 0.65, 11.953], [0.894, 6.064, 1.202], [7.957, 3.376, 10.417], [6.885, 9.868, 12.786], [4.079, 4.685, 0.997], [3.6, 11.754, 13.233], [6.601, 0.724, 12.783], [11.217, 8.963, 7.275], [11.518, 3.728, 5.994], [3.801, 10.321, 11.823], [2.828, 1.568, 1.086], [8.246, 0.102, 7.493], [11.153, 12.694, 5.933], [12.18, 11.474, 4.677], [0.98, 2.382, 1.295], [3.644, 4.466, 2.984], [2.49, 11.83, 5.411], [5.84, 3.905, 6.335], [0.649, 5.106, 9.538], [3.996, 8.33, 1.258], [12.681, 10.758, 12.483], [0.071, 1.791, 10.681], [11.56, 8.806, 1.779], [10.949, 13.187, 1.833], [0.23, 12.562, 12.767], [9.479, 8.826, 10.493], [6.402, 2.78, 4.613], [2.585, 9.023, 7.629], [3.688, 8.359, 6.068], [9.276, 3.283, 0.464], [6.202, 11.171, 2.419], [5.618, 6.629, 10.905], [1.097, 7.017, 10.079], [1.139, 11.726, 9.359], [5.45, 7.533, 2.479], [11.771, 6.678, 12.277], [6.189, 12.331, 4.103], [5.732, 10.369, 11.14], [6.839, 12.781, 8.724], [2.459, 6.996, 11.612], [6.825, 6.677, 1.256], [12.281, 5.529, 6.578], [2.506, 1.439, 8.582], [9.072, 13.049, 1.036], [3.828, 3.98, 6.349], [11.113, 1.696, 2.696], [8.956, 10.041, 4.809], [10.459, 5.53, 9.678]], "Sb": [[9.41, 6.613, 11.615], [11.785, 6.339, 1.339], [3.784, 10.642, 2.168], [0.209, 0.508, 8.529], [9.26, 10.491, 12.297], [10.608, 8.301, 4.987], [12.503, 10.366, 9.983], [0.734, 10.361, 6.378], [8.781, 4.53, 8.264], [1.161, 4.338, 2.92], [1.176, 13.064, 3.709], [8.995, 1.241, 12.358], [9.672, 11.095, 7.179], [3.239, 1.504, 6.272]], "Se": [[0.997, 5.145, 7.338], [0.824, 1.76, 5.291], [0.744, 8.882, 4.161], [8.538, 3.081, 4.627], [5.115, 12.094, 7.466], [7.59, 7.501, 8.088], [10.618, 2.624, 7.666], [2.291, 7.224, 4.789], [8.857, 5.254, 3.625], [6.131, 10.847, 5.77], [10.731, 12.164, 9.518], [5.421, 7.359, 8.773], [6.278, 4.519, 0.968], [9.441, 8.986, 1.133]]}}, "structure_relaxed_by_dft": {"cubic_cell_side_angstrom": 13.345, "positions_angstrom": {"S": [[8.671, 6.577, 6.614], [11.192, 3.387, 0.472], [6.271, 1.765, 10.539], [3.722, 0.9, 2.814], [4.28, 4.913, 10.586], [5.977, 2.578, 12.394], [12.592, 0.646, 12.203], [0.675, 6.273, 1.514], [8.293, 1.995, 10.165], [6.593, 9.144, 12.541], [3.808, 5.211, 1.062], [4.162, 12.281, 12.149], [6.465, 1.116, 0.426], [11.624, 9.002, 7.421], [11.109, 3.611, 5.919], [4.239, 10.681, 10.887], [3.034, 1.83, 1.079], [8.28, 12.788, 6.813], [11.642, 12.753, 5.924], [12.386, 11.779, 4.289], [1.127, 2.468, 1.421], [3.529, 4.643, 3.072], [2.721, 11.544, 4.638], [6.465, 2.597, 5.753], [0.236, 5.109, 9.694], [3.336, 9.061, 0.468], [12.245, 10.748, 12.625], [0.706, 1.555, 11.126], [11.264, 8.788, 2.046], [11.257, 0.938, 2.62], [0.119, 12.297, 13.069], [9.623, 8.912, 10.806], [6.619, 3.222, 3.805], [2.594, 9.258, 7.403], [3.289, 7.963, 5.972], [9.152, 3.515, 0.171], [6.008, 11.254, 1.981], [5.91, 6.089, 10.341], [1.557, 6.68, 9.861], [1.21, 11.511, 9.71], [3.932, 8.196, 2.249], [11.699, 6.62, 12.403], [6.139, 12.191, 3.769], [6.187, 10.051, 10.711], [6.881, 12.62, 8.17], [2.795, 6.115, 11.392], [5.872, 7.733, 2.113], [12.363, 5.062, 6.588], [2.919, 1.13, 8.678], [9.226, 0.558, 2.595], [4.688, 3.328, 6.515], [11.386, 2.987, 2.489], [9.494, 9.902, 4.938], [10.022, 5.458, 9.675]], "Sb": [[9.346, 6.618, 11.735], [11.585, 6.37, 1.47], [3.618, 11.441, 1.116], [0.579, 0.413, 8.902], [8.801, 10.235, 12.689], [10.98, 8.06, 5.247], [12.522, 10.208, 10.159], [0.92, 10.704, 6.09], [8.27, 4.039, 8.705], [1.11, 4.405, 3.089], [1.42, 13.23, 3.394], [8.908, 1.024, 0.16], [10.242, 11.082, 7.046], [3.538, 1.107, 6.287]], "Se": [[0.684, 4.103, 7.79], [1.13, 1.58, 5.38], [0.366, 8.659, 4.401], [8.256, 4.718, 3.688], [5.183, 11.235, 7.215], [7.418, 8.028, 7.763], [10.127, 2.549, 7.575], [1.443, 6.858, 5.537], [7.523, 6.701, 4.636], [6.249, 10.527, 5.342], [10.766, 11.998, 9.501], [5.483, 6.892, 8.23], [5.868, 5.65, 0.931], [9.127, 8.675, 1.468]]}}, "notes_on_the_results": {"why_null": "Values of r2scan_gap_ev and hse06_gap_ev that aren't known to be sound are left out."}, "run_times": ["the first learned potential's quench at 0.5 K/ps in LAMMPS, 4 melts to a run, 4 runs (399 to 401 atoms): 6,089 to 9,739 s each on 4 vCPUs (AMD EPYC).", "the second learned potential's quench at 0.5 K/ps in LAMMPS, 16 melts to a run: 6,458 s on 16 vCPUs (AMD EPYC).", "the second learned potential's quench of small cells in LAMMPS, 6 cells to a run: 127 s on 8 vCPUs (AMD EPYC).", "r²SCAN-D3 relaxation of the atoms in the DFT code, 6 cells to a run: 786 s on 16 vCPUs (Intel Xeon).", "HSE06 single point, 6 cells to a run: 286 s on 16 vCPUs (Intel Xeon).", "r²SCAN-D3 single point, 6 cells to a run: 84 s on 16 vCPUs (Intel Xeon)."]}